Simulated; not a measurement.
{"material": "R3m BaTiO₃(11-20) on P2₁/c LaVO₄(010)", "family": "junctions of semiconductors and insulators", "design": {"substrate": "LaVO4", "film": "BaTiO3 R3m", "fit": 1}, "method": "One abrupt interface between two stoichiometric slabs in vacuum, at 0 K, with the film strained to the substrate. Indices are on the axes of each space group's standard setting. Each crystal was relaxed beforehand in r²SCAN+rVV10 in VASP. The learned potential PET-MAD ranked its faces and endings, and with D3 chose the arrangement, and but for magnetic metals and some other magnets set the film's thinning and inner displacements and each slab's far face, which DFT holds as they are. r²SCAN+rVV10 in our DFT code (PAW, 480 eV, dipole correction) relaxed up to 6 Å on each side of the interface, and the same atoms of each slab alone, for up to three pairs of endings. The values are those of the pair with the highest work of separation less the cost of its two cuts, which is the potential's less what the bare slabs gain in DFT. Band edges are those of the unstrained bulk crystals in HSE06, plus any spin–orbit shift from r²SCAN in VASP, lined up by the atoms' potentials in each slab's middle, and followed to the interface along any field there.", "check_against_measurements": {"summary": "The valence offsets were compared with published measurements on 103 pairs, whatever face was measured, and the conduction offsets on 40, many of them derived from measured gaps. They were 0.91 and 0.93 eV off (root mean square). Half of the valence offsets were within 0.38 eV, but 19 missed by over 1 eV, and the worst by 3.9 eV. Sorted afterwards, those with a face that is said to be made neutral by a partly filled plane, or with a warning of a field, did no better than predicting no change, and those with a gap of over 6 eV were about 1.2 eV off. The work and the dipole are unchecked. About a fifth of the library was added after this comparison: most of its magnets, ordered alloys and semimetals, every crystal of over 24 atoms, and those with Pr, Nd or a noble gas.", "properties": {"valence offset": {"bar": "missed, with a mean error in a change of 0.92 eV, against a bar of 0.35 and 1.76 for predicting no change", "least_change_taken_as_resolved": "0.95 eV"}, "conduction offset": {"bar": "missed, with a mean error in a change of 0.70 eV, against a bar of 0.35 and 1.42 for predicting no change", "least_change_taken_as_resolved": "0.95 eV"}}}, "warnings": ["Nothing tests how far the two crystals would react in time, or whether this interface could be grown. Other faces, endings or oxygen contents can give very different values."], "caution": "Some of these results are doubtful; see the notes after them.", "substrate": {"formula": "LaVO4", "space_group": "P2_1/c", "lattice_lengths_A": [6.707, 7.258, 8.361], "face": "(010)", "cells_in_the_ending": 1, "outer_planes_before_relaxing": "O, O at 0.8 Å, LaVO at 1.2 Å, O at 1.6 Å (the cut goes through a plane of O₂, and leaves it partly filled, with O)", "on_the_relaxed_bare_face": "each element's outermost atom lies at a depth of 0.0 Å for O, 1.0 Å for V and 1.1 Å for La", "hse06_gap_eV": 5.12, "r2scan_rvv10_gap_without_spin_orbit_coupling_eV": 3.9, "spin_orbit_coupling_included": true, "bare_ionisation_energy_eV": 8.26, "bare_electron_affinity_eV": 3.14}, "film": {"formula": "BaTiO3", "space_group": "R3m", "lattice_lengths_A": [5.654, 5.654, 6.944], "face": "(11-20)", "cells_in_the_ending": 1, "outer_planes_before_relaxing": "O, BaTiO at 1.4 Å, O₂ at 2.8 Å (the cut goes through a plane of O₂, and leaves it partly filled, with O)", "on_the_relaxed_bare_face": "each element's outermost atom lies at a depth of 0.0 Å for O, 0.9 Å for Ba and 1.3 Å for Ti", "note": "The lattice lengths are the unstrained crystal's, and the bare levels the strained film's.", "hse06_gap_eV": 3.67, "r2scan_rvv10_gap_without_spin_orbit_coupling_eV": 2.6, "spin_orbit_coupling_included": true, "bare_ionisation_energy_eV": 7.08, "bare_electron_affinity_eV": 3.41}, "fit": "2 cells of BaTiO₃(11-20) on 1 of LaVO₄(010), with [2-201] along [100], in 45.5 Å² and 130 atoms; the film is strained by +5.0% and −4.5% in the plane and −0.2% along its normal", "values": {"valence_offset_eV": 0.96, "conduction_offset_eV": -0.5, "work_of_separation_J_per_m2": 1.39, "shortest_distance_across_A": 2.19, "interface_dipole_eV": -0.22, "alignment": "straddling (type I), with the lower conduction edge in BaTiO₃ and the higher valence edge in BaTiO₃"}, "standard_errors": {}, "definitions": {"valence_offset_eV": "The film's valence edge less the substrate's.", "conduction_offset_eV": "The film's conduction edge less the substrate's.", "work_of_separation_J_per_m2": "The energy to part the interface into two relaxed slabs, with the film still strained.", "shortest_distance_across_A": "The shortest distance between an atom of the substrate and one of the film.", "interface_dipole_eV": "How far joining raises the film's levels against the substrate's, from where a common vacuum level puts them."}, "search": ["the learned potential PET-MAD, with D3's dispersion, relaxed 32 placings, and has a work of separation of 1.43 J/m² for this one", "LaVO₄ ends, before relaxing and in one cell of its face, in O, O at 0.8 Å, LaVO at 1.2 Å, O at 1.6 Å (the cut goes through a plane of O₂, and leaves it partly filled, with O)", "BaTiO₃ ends, before relaxing and in one cell of its face, in O, BaTiO at 1.4 Å, O₂ at 2.8 Å (the cut goes through a plane of O₂, and leaves it partly filled, with O)"], "other_endings": [], "bonding": "shortest distance across 2.19 Å (Ti–O, the film's atom first); contacts within 1.17 times their covalent radii and 0.7 Å of both atoms' shortest: Ti–O 4.4 per nm² at 2.19–2.43 Å, O–La 4.4 per nm² at 2.23–2.41 Å, Ba–O 6.6 per nm² at 2.75–2.81 Å, Ba–V 2.2 per nm² at 3.34 Å", "structure": {"cell_A": [[6.707, 0.0, 0.0], [-1.813, 6.779, 0.0], [0.0, 0.0, 51.2]], "symbols": "O O O La V O O V La O O O O O O La V O O V La O O O O O O La V O O V La O O O O O O La V O O V La O O O O O O La V O O V La O O O O Ba Ti O O O Ba Ti O O O Ba Ti O O O Ba Ti O O O Ba Ti O O O Ba Ti O O O Ba Ti O O O Ba Ti O O O Ba Ti O O O Ba Ti O O O Ba Ti O O O Ba Ti O O O Ba Ti O O O Ba Ti O O", "substrate_atoms": 60, "positions_from_the_learned_potential_A": [[4.45, 5.15, 6.7], [0.22, 6.56, 7.27], [2.45, 2.8, 7.93], [2.39, 5.33, 7.84], [-0.91, 5.4, 7.73], [0.14, 4.06, 8.0], [4.66, 0.9, 8.34], [3.54, 2.06, 8.99], [0.22, 1.87, 9.09], [5.06, 6.03, 9.16], [4.63, 3.22, 9.56], [2.43, 5.22, 10.23], [2.47, 1.5, 10.22], [0.29, 3.5, 10.95], [-0.17, 0.8, 11.36], [4.69, 4.91, 11.34], [1.3, 4.76, 11.45], [0.19, 5.95, 11.89], [4.48, 2.6, 12.25], [5.57, 1.35, 12.66], [2.26, 1.51, 12.72], [2.26, 4.16, 12.73], [4.49, 0.11, 13.08], [4.87, 5.04, 13.84], [0.03, 1.73, 13.87], [0.4, 6.67, 14.63], [2.63, 2.62, 14.98], [2.64, 5.27, 14.99], [-0.68, 5.43, 15.05], [0.42, 4.18, 15.46], [4.68, 0.79, 15.88], [3.58, 2.04, 16.29], [0.19, 1.88, 16.35], [5.08, 6.01, 16.36], [4.66, 3.28, 16.71], [2.47, 5.12, 17.47], [2.42, 1.66, 17.5], [0.24, 3.5, 18.26], [-0.18, 0.77, 18.61], [4.7, 4.9, 18.62], [1.31, 4.74, 18.68], [0.24, 6.0, 19.1], [4.44, 2.59, 19.41], [5.58, 1.42, 19.87], [2.3, 1.54, 19.91], [2.27, 4.19, 19.99], [4.57, 0.22, 20.5], [4.87, 4.99, 21.17], [0.1, 2.01, 20.92], [2.08, 0.04, 21.92], [2.72, 2.88, 22.55], [2.61, 5.5, 22.6], [-0.74, 5.5, 22.36], [0.38, 4.32, 22.9], [4.82, 1.18, 23.14], [3.62, 2.16, 23.82], [0.46, 1.89, 23.24], [4.92, 6.12, 23.55], [4.19, 3.45, 24.79], [2.43, 1.23, 24.68], [2.23, 5.82, 44.5], [2.0, 3.23, 43.55], [1.19, 6.37, 43.19], [-0.11, 5.05, 43.27], [2.17, 5.81, 41.78], [1.82, 0.82, 42.05], [-0.11, 4.81, 40.48], [0.8, 1.32, 40.53], [2.13, 3.29, 40.54], [1.91, 0.69, 39.1], [2.23, 5.78, 39.11], [2.04, 3.1, 37.69], [1.12, 6.4, 37.69], [0.01, 4.96, 37.7], [2.23, 5.78, 36.28], [1.91, 0.69, 36.29], [-0.09, 4.8, 34.87], [0.8, 1.31, 34.87], [2.14, 3.27, 34.88], [1.91, 0.69, 33.46], [2.23, 5.78, 33.47], [2.04, 3.1, 32.05], [1.12, 6.4, 32.05], [0.01, 4.96, 32.06], [2.25, 5.76, 30.65], [1.92, 0.65, 30.64], [-0.08, 4.83, 29.22], [0.78, 1.29, 29.2], [2.16, 3.3, 29.25], [1.85, 0.75, 27.77], [2.22, 5.75, 27.81], [2.0, 3.22, 26.53], [1.23, 6.41, 26.37], [-0.0, 5.09, 26.4], [2.24, 5.75, 25.0], [-0.22, 2.43, 44.5], [4.45, 6.62, 43.55], [5.45, 2.98, 43.19], [4.15, 1.66, 43.27], [-0.28, 2.42, 41.78], [4.27, 4.21, 42.05], [4.15, 1.42, 40.48], [3.25, 4.71, 40.53], [4.58, 6.68, 40.54], [4.36, 4.08, 39.1], [-0.22, 2.39, 39.11], [4.49, 6.49, 37.69], [5.38, 3.01, 37.69], [4.27, 1.57, 37.7], [-0.22, 2.39, 36.28], [4.36, 4.08, 36.29], [4.17, 1.41, 34.87], [3.25, 4.7, 34.87], [4.59, 6.66, 34.88], [4.36, 4.08, 33.46], [-0.22, 2.39, 33.47], [4.49, 6.49, 32.05], [5.38, 3.01, 32.05], [4.27, 1.57, 32.06], [-0.2, 2.36, 30.7], [4.39, 4.07, 30.62], [4.14, 1.38, 29.29], [3.27, 4.73, 29.25], [4.56, 6.63, 29.22], [4.34, 4.1, 27.75], [-0.27, 2.44, 28.0], [4.51, 6.41, 26.25], [5.34, 2.88, 26.54], [4.28, 1.45, 26.62], [-0.1, 2.27, 25.37]], "relaxed_positions_A": [[4.45, 5.15, 6.7], [0.22, 6.56, 7.27], [2.45, 2.8, 7.93], [2.39, 5.33, 7.84], [-0.91, 5.4, 7.73], [0.14, 4.06, 8.0], [4.66, 0.9, 8.34], [3.54, 2.06, 8.99], [0.22, 1.87, 9.09], [5.06, 6.03, 9.16], [4.63, 3.22, 9.56], [2.43, 5.22, 10.23], [2.47, 1.5, 10.22], [0.29, 3.5, 10.95], [-0.17, 0.8, 11.36], [4.69, 4.91, 11.34], [1.3, 4.76, 11.45], [0.19, 5.95, 11.89], [4.48, 2.6, 12.25], [5.57, 1.35, 12.66], [2.26, 1.51, 12.72], [2.26, 4.16, 12.73], [4.49, 0.11, 13.08], [4.87, 5.04, 13.84], [0.03, 1.73, 13.87], [0.4, 6.67, 14.63], [2.63, 2.62, 14.98], [2.64, 5.27, 14.99], [-0.68, 5.43, 15.05], [0.42, 4.18, 15.46], [4.68, 0.79, 15.88], [3.58, 2.04, 16.29], [0.19, 1.88, 16.35], [5.08, 6.01, 16.36], [4.66, 3.28, 16.71], [2.47, 5.12, 17.47], [2.42, 1.66, 17.5], [0.24, 3.5, 18.26], [-0.18, 0.77, 18.61], [4.7, 4.9, 18.62], [1.31, 4.74, 18.68], [0.24, 6.0, 19.11], [4.44, 2.59, 19.4], [5.59, 1.42, 19.88], [2.3, 1.54, 19.93], [2.26, 4.2, 19.98], [4.58, 0.22, 20.51], [4.88, 5.0, 21.16], [0.1, 2.02, 20.93], [2.08, 0.04, 21.93], [2.71, 2.88, 22.55], [2.61, 5.5, 22.64], [-0.74, 5.49, 22.36], [0.37, 4.32, 22.91], [4.82, 1.19, 23.15], [3.62, 2.17, 23.82], [0.46, 1.88, 23.26], [4.93, 6.12, 23.56], [4.19, 3.46, 24.79], [2.44, 1.25, 24.68], [2.23, 5.81, 44.51], [2.01, 3.23, 43.56], [1.19, 6.37, 43.2], [-0.1, 5.04, 43.28], [2.17, 5.81, 41.8], [1.83, 0.82, 42.06], [-0.1, 4.81, 40.49], [0.81, 1.32, 40.54], [2.14, 3.28, 40.55], [1.92, 0.69, 39.11], [2.24, 5.77, 39.13], [2.05, 3.1, 37.71], [1.12, 6.39, 37.71], [0.02, 4.96, 37.71], [2.24, 5.77, 36.29], [1.92, 0.69, 36.31], [-0.08, 4.79, 34.89], [0.8, 1.31, 34.89], [2.15, 3.26, 34.89], [1.92, 0.69, 33.47], [2.24, 5.77, 33.49], [2.05, 3.1, 32.07], [1.12, 6.39, 32.07], [0.02, 4.96, 32.07], [2.26, 5.76, 30.65], [1.92, 0.65, 30.64], [-0.08, 4.83, 29.24], [0.78, 1.29, 29.22], [2.16, 3.3, 29.26], [1.85, 0.75, 27.77], [2.22, 5.76, 27.82], [2.0, 3.22, 26.54], [1.22, 6.42, 26.39], [-0.01, 5.09, 26.42], [2.23, 5.76, 25.0], [-0.22, 2.43, 44.51], [4.46, 6.62, 43.56], [5.45, 2.98, 43.2], [4.16, 1.65, 43.28], [-0.27, 2.42, 41.8], [4.27, 4.21, 42.06], [4.16, 1.42, 40.49], [3.25, 4.71, 40.54], [4.59, 6.67, 40.55], [4.37, 4.08, 39.11], [-0.21, 2.38, 39.13], [4.5, 6.49, 37.71], [5.38, 3.01, 37.71], [4.28, 1.57, 37.71], [-0.21, 2.38, 36.29], [4.37, 4.08, 36.31], [4.18, 1.4, 34.89], [3.25, 4.7, 34.89], [4.59, 6.65, 34.89], [4.37, 4.08, 33.47], [-0.21, 2.38, 33.49], [4.5, 6.49, 32.07], [5.38, 3.01, 32.07], [4.28, 1.57, 32.07], [-0.2, 2.35, 30.7], [4.39, 4.07, 30.63], [4.15, 1.39, 29.3], [3.28, 4.73, 29.27], [4.56, 6.63, 29.23], [4.34, 4.11, 27.76], [-0.26, 2.44, 28.01], [4.5, 6.41, 26.27], [5.35, 2.89, 26.56], [4.28, 1.47, 26.63], [-0.1, 2.27, 25.38]], "largest_force_eV_per_A": 0.053}, "notes_on_the_results": {"warnings": ["LaVO₄'s bare levels, and so the dipole, are those of its partly filled plane, and may be far from a real surface's. So may the line-up, where the crystals hardly bond.", "The slab of BaTiO₃ carries a field, by which its levels are put 0.18 eV lower at the interface than in its middle. The values are less sure for that.", "In the slab of BaTiO₃, the elements' potentials have shifted from the bulk's by amounts that differ by 0.37 eV, and their mean places its edges.", "BaTiO₃'s bare levels, and so the dipole, are those of its partly filled plane, and may be far from a real surface's. So may the line-up, where the crystals hardly bond."]}, "run_times": ["structure search with the learned potential PET-MAD and D3 (130 atoms): 212 s on 16 vCPUs (Intel Xeon).", "r²SCAN+rVV10 potentials and edges of a bulk crystal in our DFT code, 2 runs (5 to 24 atoms): 8 to 20 s each on 16 vCPUs (AMD EPYC, Intel Xeon).", "HSE06 band edges of a bulk crystal in our DFT code (24 atoms): 9 s on 60 vCPUs (AMD EPYC).", "HSE06 band edges of a bulk crystal in our DFT code (5 atoms): 6 s on 16 vCPUs (AMD EPYC).", "r²SCAN+rVV10 relaxation of a slab in our DFT code, 3 runs (60 to 130 atoms): 82 to 618 s each on 16 vCPUs (Intel Xeon).", "r²SCAN+rVV10 single point of a slab in our DFT code, 3 runs (60 to 130 atoms): 39 to 259 s each on 16 vCPUs (Intel Xeon)."]}